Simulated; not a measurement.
{"material": "C2/m As₂Te₃(001) on R-3m Bi₂Se₃(0001)", "family": "junctions of semiconductors and insulators", "design": {"substrate": "Bi2Se3", "film": "As2Te3", "fit": 1}, "method": "One abrupt interface between two stoichiometric slabs in vacuum, at 0 K, with the film strained to the substrate. Indices are on the axes of each space group's standard setting. Each crystal was relaxed beforehand in r²SCAN+rVV10 in VASP. The learned potential PET-MAD ranked its faces and endings, and with D3 chose the arrangement, and but for magnetic metals and some other magnets set the film's thinning and inner displacements and each slab's far face, which DFT holds as they are. r²SCAN+rVV10 in our DFT code (PAW, 480 eV, dipole correction) relaxed up to 6 Å on each side of the interface, and the same atoms of each slab alone, for up to three pairs of endings. The values are those of the pair with the highest work of separation less the cost of its two cuts, which is the potential's less what the bare slabs gain in DFT. Band edges are those of the unstrained bulk crystals in HSE06, plus any spin–orbit shift, lined up by the atoms' potentials in each slab's middle, and followed to the interface along any field there. The spin–orbit shifts of Bi₂Se₃ and As₂Te₃ are HSE06's own, on that build. They're how far the whole zone's edges move, against the mean potential, when the coupling is turned on.", "check_against_measurements": {"summary": "The valence offsets were compared with published measurements on 103 pairs, whatever face was measured, and the conduction offsets on 40, many of them derived from measured gaps. They were 0.91 and 0.93 eV off (root mean square). Half of the valence offsets were within 0.38 eV, but 19 missed by over 1 eV, and the worst by 3.9 eV. Sorted afterwards, those with a face that is said to be made neutral by a partly filled plane, or with a warning of a field, did no better than predicting no change, and those with a gap of over 6 eV were about 1.2 eV off. The work and the dipole are unchecked. About a fifth of the library was added after this comparison: most of its magnets, ordered alloys and semimetals, every crystal of over 24 atoms, and those with Pr, Nd or a noble gas.", "properties": {"valence offset": {"bar": "missed, with a mean error in a change of 0.92 eV, against a bar of 0.35 and 1.76 for predicting no change", "least_change_taken_as_resolved": "0.95 eV"}, "conduction offset": {"bar": "missed, with a mean error in a change of 0.70 eV, against a bar of 0.35 and 1.42 for predicting no change", "least_change_taken_as_resolved": "0.95 eV"}}}, "known_limit": "Our DFT code often warns that a k-mesh, which is shifted off Γ, lacks the crystal's symmetry. For 107 bulk crystals with that warning, the HSE06 gaps were within 0.1 eV of VASP's. Its effect on the slabs is untested.", "warnings": ["Nothing tests how far the two crystals would react in time, or whether this interface could be grown. Other faces, endings or oxygen contents can give very different values."], "caution": "Some of these results are doubtful; see the notes after them.", "substrate": {"formula": "Bi2Se3", "space_group": "R-3m", "lattice_lengths_A": [4.148, 4.148, 29.205], "face": "(0001)", "cells_in_the_ending": 1, "outer_planes_before_relaxing": "Se, Bi at 1.6 Å", "on_the_relaxed_bare_face": "each element's outermost atom lies at a depth of 0.0 Å for Se and 1.6 Å for Bi", "hse06_gap_eV": null, "r2scan_rvv10_gap_without_spin_orbit_coupling_eV": 0.57, "spin_orbit_coupling_included": true, "bare_ionisation_energy_eV": null, "bare_electron_affinity_eV": null}, "film": {"formula": "As2Te3", "space_group": "C2/m", "lattice_lengths_A": [14.653, 4.022, 10.022], "face": "(001)", "cells_in_the_ending": 1, "outer_planes_before_relaxing": "As, Te at 1.0 Å, Te at 1.5 Å, As at 3.0 Å", "on_the_relaxed_bare_face": "each element's outermost atom lies at a depth of 0.0 Å for As and 0.8 Å for Te", "note": "The lattice lengths are the unstrained crystal's, and the bare levels the strained film's.", "hse06_gap_eV": 0.58, "r2scan_rvv10_gap_without_spin_orbit_coupling_eV": 0.57, "spin_orbit_coupling_included": true, "bare_ionisation_energy_eV": 4.88, "bare_electron_affinity_eV": 4.3}, "fit": "2 cells of As₂Te₃(001) on 4 of Bi₂Se₃(0001), with [010] along [1-210], in 59.6 Å² and 120 atoms; the film is strained by +3.1% and −1.9% in the plane and −1.5% along its normal", "values": {"valence_offset_eV": null, "conduction_offset_eV": null, "work_of_separation_J_per_m2": 0.28, "shortest_distance_across_A": 3.21, "interface_dipole_eV": null, "alignment": null}, "standard_errors": {"valence_offset_eV": null, "conduction_offset_eV": null, "interface_dipole_eV": null}, "definitions": {"valence_offset_eV": "The film's valence edge less the substrate's.", "conduction_offset_eV": "The film's conduction edge less the substrate's.", "work_of_separation_J_per_m2": "The energy to part the interface into two relaxed slabs, with the film still strained.", "shortest_distance_across_A": "The shortest distance between an atom of the substrate and one of the film.", "interface_dipole_eV": "How far joining raises the film's levels against the substrate's, from where a common vacuum level puts them.", "standard_errors": "Rough allowances for tied endings, a field in a slab, charge in r²SCAN's bands or a semimetal's gap on the k-mesh. They aren't statistical, and leave out the method's own error."}, "search": ["the learned potential PET-MAD, with D3's dispersion, relaxed 32 placings, and has a work of separation of 0.34 J/m² for this one", "Bi₂Se₃ ends, before relaxing and in one cell of its face, in Se, Bi at 1.6 Å", "As₂Te₃ ends, before relaxing and in one cell of its face, in As, Te at 1.0 Å, Te at 1.5 Å, As at 3.0 Å"], "other_endings": [], "bonding": "shortest distance across 3.21 Å (As–Se, the film's atom first); contacts within 1.17 times their covalent radii and 0.7 Å of both atoms' shortest: none", "structure": {"cell_A": [[4.148, 0.0, 0.0], [0.0, 14.368, 0.0], [0.0, 0.0, 71.68]], "symbols": "Se Bi Se Bi Se Se Bi Se Bi Se Se Bi Se Bi Se Se Bi Se Bi Se Se Bi Se Bi Se Se Bi Se Bi Se Se Bi Se Bi Se Se Bi Se Bi Se Se Bi Se Bi Se Se Bi Se Bi Se Se Bi Se Bi Se Se Bi Se Bi Se As Te Te As Te Te As Te Te As As Te Te As Te Te As Te Te As As Te Te As Te Te As Te Te As As Te Te As Te Te As Te Te As As Te Te As Te Te As Te Te As As Te Te As Te Te As Te Te As", "substrate_atoms": 60, "positions_from_the_learned_potential_A": [[2.08, 3.6, 7.32], [2.08, 1.2, 8.86], [0.01, 2.4, 10.8], [4.15, 0.0, 12.72], [2.07, 1.2, 14.28], [4.15, 2.39, 17.02], [4.15, 0.0, 18.58], [2.07, 1.2, 20.52], [4.15, 2.39, 22.45], [0.0, 0.0, 24.01], [2.07, 1.2, 26.76], [4.15, 2.39, 28.32], [4.14, 0.0, 30.28], [2.06, 1.21, 32.21], [4.15, 2.43, 33.76], [0.01, 7.19, 7.32], [0.01, 4.8, 8.86], [2.08, 5.99, 10.8], [2.07, 3.59, 12.72], [0.0, 4.79, 14.28], [2.07, 5.99, 17.02], [2.07, 3.59, 18.58], [4.15, 4.79, 20.52], [2.07, 5.99, 22.45], [2.07, 3.59, 24.01], [4.15, 4.79, 26.76], [2.07, 5.99, 28.32], [2.07, 3.56, 30.25], [4.14, 4.77, 32.12], [2.07, 6.01, 33.62], [2.08, 10.78, 7.32], [2.08, 8.39, 8.86], [0.01, 9.58, 10.8], [4.15, 7.18, 12.72], [2.07, 8.38, 14.28], [4.15, 9.58, 17.02], [4.15, 7.18, 18.58], [2.07, 8.38, 20.52], [4.15, 9.58, 22.45], [0.0, 7.18, 24.01], [2.07, 8.38, 26.76], [4.15, 9.58, 28.32], [4.15, 7.19, 30.23], [2.06, 8.4, 32.14], [4.14, 9.54, 33.73], [0.01, 0.01, 7.32], [0.01, 11.98, 8.86], [2.08, 13.17, 10.8], [2.07, 10.78, 12.72], [0.0, 11.97, 14.28], [2.07, 13.17, 17.02], [2.07, 10.78, 18.58], [4.15, 11.97, 20.52], [2.07, 13.17, 22.45], [2.07, 10.78, 24.01], [4.15, 11.97, 26.76], [2.07, 13.17, 28.32], [2.07, 10.8, 30.26], [4.14, 11.96, 32.19], [2.07, 13.16, 33.76], [2.09, 4.18, 64.36], [0.02, 8.89, 63.56], [0.02, 5.19, 62.93], [2.07, 9.64, 61.62], [2.08, 7.13, 60.52], [0.01, 10.6, 59.88], [0.0, 8.08, 58.79], [0.01, 5.41, 57.34], [2.08, 8.93, 56.9], [2.08, 6.5, 55.89], [0.01, 10.38, 54.64], [0.02, 7.94, 53.65], [0.02, 4.28, 53.19], [2.08, 8.79, 51.74], [2.08, 6.28, 50.65], [0.02, 9.8, 50.06], [0.0, 7.29, 48.96], [0.01, 4.62, 47.5], [2.08, 8.14, 47.07], [2.08, 5.71, 46.05], [0.01, 9.58, 44.8], [0.02, 7.15, 43.81], [2.09, 10.67, 43.36], [2.08, 7.99, 41.91], [2.09, 5.46, 40.9], [0.02, 8.94, 40.18], [0.01, 6.4, 39.14], [0.02, 3.64, 37.95], [2.09, 7.09, 37.2], [2.09, 4.58, 36.47], [0.02, 11.36, 64.36], [2.09, 1.71, 63.56], [2.09, 12.37, 62.93], [4.15, 2.45, 61.62], [0.01, 14.32, 60.52], [2.08, 3.41, 59.88], [2.08, 0.9, 58.79], [2.08, 12.6, 57.34], [0.01, 1.75, 56.9], [0.0, 13.68, 55.89], [2.08, 3.19, 54.64], [2.09, 0.76, 53.65], [2.09, 11.46, 53.19], [0.01, 1.6, 51.74], [0.01, 13.46, 50.65], [2.09, 2.61, 50.06], [2.08, 0.1, 48.96], [2.08, 11.8, 47.5], [0.01, 0.96, 47.07], [0.0, 12.89, 46.05], [2.08, 2.4, 44.8], [2.09, 14.33, 43.81], [0.02, 3.49, 43.36], [0.01, 0.81, 41.91], [0.02, 12.67, 40.8], [2.09, 1.76, 40.21], [2.08, 13.64, 39.04], [2.09, 10.93, 37.63], [0.02, 0.09, 37.12], [0.02, 12.0, 36.23]], "relaxed_positions_A": [[2.08, 3.6, 7.32], [2.08, 1.2, 8.86], [0.01, 2.4, 10.8], [4.15, 0.0, 12.72], [2.07, 1.2, 14.28], [4.15, 2.39, 17.02], [4.15, 0.0, 18.58], [2.07, 1.2, 20.52], [4.15, 2.39, 22.45], [0.0, 0.0, 24.01], [2.07, 1.2, 26.76], [4.15, 2.39, 28.32], [4.15, 0.01, 30.28], [2.07, 1.22, 32.23], [4.15, 2.44, 33.78], [0.01, 7.19, 7.32], [0.01, 4.8, 8.86], [2.08, 5.99, 10.8], [2.07, 3.59, 12.72], [0.0, 4.79, 14.28], [2.07, 5.99, 17.02], [2.07, 3.59, 18.58], [4.15, 4.79, 20.52], [2.07, 5.99, 22.45], [2.07, 3.59, 24.01], [4.15, 4.79, 26.76], [2.07, 5.99, 28.32], [2.07, 3.57, 30.25], [4.15, 4.78, 32.14], [2.07, 6.02, 33.65], [2.08, 10.78, 7.32], [2.08, 8.39, 8.86], [0.01, 9.58, 10.8], [4.15, 7.18, 12.72], [2.07, 8.38, 14.28], [4.15, 9.58, 17.02], [4.15, 7.18, 18.58], [2.07, 8.38, 20.52], [4.15, 9.58, 22.45], [0.0, 7.18, 24.01], [2.07, 8.38, 26.76], [4.15, 9.58, 28.32], [4.15, 7.19, 30.23], [2.07, 8.4, 32.15], [4.15, 9.56, 33.74], [0.01, 0.01, 7.32], [0.01, 11.98, 8.86], [2.08, 13.17, 10.8], [2.07, 10.78, 12.72], [0.0, 11.97, 14.28], [2.07, 13.17, 17.02], [2.07, 10.78, 18.58], [4.15, 11.97, 20.52], [2.07, 13.17, 22.45], [2.07, 10.78, 24.01], [4.15, 11.97, 26.76], [2.07, 13.17, 28.32], [2.07, 10.81, 30.25], [4.15, 11.97, 32.2], [2.08, 13.17, 33.77], [2.09, 4.11, 64.38], [0.02, 8.82, 63.59], [0.02, 5.12, 62.96], [2.07, 9.57, 61.64], [2.08, 7.07, 60.55], [0.01, 10.53, 59.91], [0.0, 8.01, 58.82], [0.01, 5.35, 57.36], [2.09, 8.87, 56.93], [2.08, 6.43, 55.91], [0.01, 10.31, 54.66], [0.02, 7.87, 53.67], [0.02, 4.21, 53.22], [2.08, 8.72, 51.77], [2.09, 6.21, 50.67], [0.02, 9.73, 50.08], [0.0, 7.22, 48.98], [0.01, 4.55, 47.53], [2.09, 8.07, 47.09], [2.08, 5.64, 46.08], [0.01, 9.52, 44.83], [0.02, 7.08, 43.84], [2.09, 10.6, 43.38], [2.08, 7.93, 41.93], [2.09, 5.43, 40.85], [0.02, 8.9, 40.23], [0.01, 6.41, 39.14], [0.02, 3.64, 38.03], [2.09, 7.1, 37.2], [2.09, 4.58, 36.52], [0.02, 11.3, 64.38], [2.09, 1.64, 63.59], [2.09, 12.31, 62.96], [4.15, 2.39, 61.64], [0.01, 14.25, 60.55], [2.08, 3.34, 59.91], [2.08, 0.83, 58.82], [2.08, 12.53, 57.36], [0.01, 1.68, 56.93], [0.0, 13.62, 55.91], [2.08, 3.13, 54.66], [2.09, 0.69, 53.67], [2.09, 11.4, 53.22], [0.01, 1.54, 51.77], [0.01, 13.4, 50.67], [2.09, 2.55, 50.08], [2.08, 0.04, 48.98], [2.08, 11.74, 47.53], [0.01, 0.89, 47.09], [0.0, 12.82, 46.08], [2.08, 2.33, 44.83], [2.09, 14.26, 43.84], [0.02, 3.42, 43.38], [0.01, 0.74, 41.93], [0.02, 12.63, 40.76], [2.09, 1.72, 40.25], [2.09, 13.64, 39.06], [2.09, 10.91, 37.75], [0.02, 0.06, 37.14], [0.02, 11.97, 36.32]], "largest_force_eV_per_A": 0.018}, "notes_on_the_results": {"warnings": ["Over the whole zone, and with spin–orbit coupling, HSE06 leaves Bi₂Se₃ next to no gap, so it has no band edges to line up.", "The comparison with measurements had no search of the whole zone, and took every spin–orbit shift from r²SCAN, so it doesn't test how the edges of As₂Te₃ are found here."], "why_null": "Values of valence_offset_eV, conduction_offset_eV, interface_dipole_eV, alignment, hse06_gap_eV, bare_ionisation_energy_eV and bare_electron_affinity_eV that aren't known to be sound are left out."}, "run_times": ["structure search with the learned potential PET-MAD and D3 (120 atoms): 217 s on 16 vCPUs (AMD EPYC).", "r²SCAN+rVV10 potentials and edges of a bulk crystal in our DFT code, 2 runs (5 to 10 atoms): 6 to 10 s each on 16 vCPUs (AMD EPYC, Intel Xeon).", "HSE06 band edges of a bulk crystal in our DFT code, 2 runs (5 to 10 atoms): 9 to 19 s each on 16 vCPUs (AMD EPYC).", "r²SCAN+rVV10 relaxation of a slab in our DFT code, 3 runs (60 to 120 atoms): 103 to 652 s each on 16 vCPUs (AMD EPYC, Intel Xeon).", "r²SCAN+rVV10 single point of a slab in our DFT code, 3 runs (60 to 120 atoms): 67 to 296 s each on 16 vCPUs (AMD EPYC).", "HSE06 band edges of Bi₂Se₃, at listed points and over the zone, in our DFT code (5 atoms): 15 s on 16 vCPUs (AMD EPYC).", "HSE06 band edges of Bi₂Se₃ over the zone, without and with spin–orbit coupling, each started from r²SCAN, in our DFT code (5 atoms): 351 s on 16 vCPUs (Intel Xeon).", "HSE06 band edges of As₂Te₃, at listed points and over the zone, in our DFT code (10 atoms): 22 s on 16 vCPUs (AMD EPYC).", "HSE06 band edges of As₂Te₃ over the zone, without and with spin–orbit coupling, each started from r²SCAN, in our DFT code (10 atoms): 510 s on 16 vCPUs (Intel Xeon)."]}